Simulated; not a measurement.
{"formula": "Sc2GaN", "space_group": "R-3m", "property": "pair of antisites", "of": {"defect": "Ga and Sc on each other's sites", "charge": 0}, "method": {"name": "r²SCAN supercell, relaxed in a fixed cell", "program": "dft", "known_error": "It wasn't checked against measurement; in our tests larger cells changed it by up to 0.52 eV, and may change it by more where the two atoms aren't neighbours or leave their sites."}, "structure": {"cell": {"a": 3.225, "c": 20.847}, "sites": [["Sc", "6c", 0, 0, 0.2258], ["Ga", "3a", 0, 0, 0], ["N", "3b", 0, 0, 0.5]], "relaxed_in": "r²SCAN", "starting_structure": "a guess, made by putting other elements into a known structure and scaling its cell"}, "values": {"energy_to_exchange_two_nearby_atoms_eV": null}, "ground_state": {"method": "r²SCAN", "program": "dft", "energy_above_hull_meV_per_atom": 86, "magnetic_order": "none"}, "notes_on_the_results": {"notes": ["Its energy isn't settled. One Ga lies 5.4 Å away, about as far as the supercell reaches, yet its bond to one Ga, which is 5.4 Å from the defect, goes from 3.23 to 3.74 Å. So the distortion may be that of the defect and its copies together, and a lone one's may differ. In a supercell of 48 atoms that repeats every 9.7 Å, the calculation gave 4.03 eV for the exchange of Ga–Sc (2.91 Å). The cell's net moment changed by 0.95 μB. A lone swap's energy in this crystal may be very different, so nothing here counts as a value. A learned potential (PET-OMat) gave DFT its first guess."]}, "run_times": {"this_property": ["The learned potential PET-OMat, relaxations of a supercell with an antisite pair (48 atoms, 1 defect position): 24 s on 16 vCPUs (AMD EPYC).", "r²SCAN relaxation in a fixed cell, 3 runs (48 atoms, 24 k-points): from 39 s (5 steps) to 4.0 min (spin-polarised, 6 steps) on 16 vCPUs (Intel Xeon), summing to 5.9 min.", "r²SCAN single point, 3 runs (48 atoms, spin-polarised): from 1.8 min (24 k-points) to 11 min (192 k-points) on 16 vCPUs (Intel Xeon), summing to 16 min.", "r²SCAN single point, 2 runs (4 atoms): 4 s (288 k-points) and 25 s (2,304 k-points) on 4 vCPUs (Intel Xeon).", "Together these used 5.9 vCPU-hours.", "Its runs, timed or not, include those on the perfect crystal."]}}